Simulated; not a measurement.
{"reaction": "SiH2Br2 + AlH3 → SiH3Br + AlH2Br", "what": "Exchange of ligands in the gas: Br on Si changes places with H on the Al of AlH3.", "about": "One reaction of two uncharged molecules in the gas. The first is a precursor for atomic layer or chemical vapour deposition, a fragment of one or the product of its earlier exchanges, and the other a co-reactant, etchant, by-product or radical that it may meet. Such reactions run where doses overlap, and are only analogues of those on a surface. The reaction was listed by rule, so the same pair may react faster in another way, and its molecules may never have been made. Each is taken as a monomer, though some, such as BH3 and many of Al's, dimerise. Formulas show which atoms are joined, and no multiple bonds.", "method": {"program": "PySCF 2.15.1, in Gaussian basis sets with density fitting. Elements beyond Kr have scalar-relativistic core potentials, and lighter ones no relativity.", "search": "The learned potential OrbMol-v2 searched each molecule's shapes, conformers and spins. It sought the path from random guesses with the bonds half made, and by drawing the free molecules together, and followed each saddle down on both sides. Isomers of one complex are taken to interconvert freely.", "structures": "The lowest few forms of each molecule and the lowest path's saddles were relaxed in ωB97X-D3(BJ), in def2-TZVP with def2-SVP on C and H. So were that path's intermediates, and the reactants' complex and the deepest one where the potential binds them by over 34 kJ/mol, in one whole spin. That functional also gave the harmonic vibrations (by finite differences), the dipoles, the Mayer bond orders and the Hirshfeld charges, whose free atoms are spherical, spin-restricted Hartree–Fock ones.", "energies": "Single points on those structures in def2-TZVPD, with no counterpoise correction. ωB97M-V is the main method, and each molecule has the spin that is lowest in it. Open shells are unrestricted, and so is a singlet saddle, pair's complex or molecule with a partly filled d shell, where ωB97X-D3(BJ) finds that lower. Those states were tested for stability only in that functional, from which the others start. The d⁰ molecules of Cr, Ru and Os were tested too, unless a doubt says otherwise, but are taken as open shells only where all four functionals prefer that by 8 kJ/mol or more, since exact exchange favours it. Other singlet molecules are restricted and untested. r²SCAN has no exact exchange, and usually puts barriers too low. Spin–orbit coupling is left out, but for the levels of free O, OH and halogen atoms, which are from separate first-order PBE0 runs in our DFT code.", "CCSD(T)": "On restricted Hartree–Fock orbitals with a frozen core, in def2-TZVPP, plus MP2's change on going to def2-QZVPP. It isn't extrapolated to a complete basis. Transition metals' outer s and p shells, and the d shells of Ga to Br and In to I, are correlated in these valence bases with no counterpoise correction, which overbinds their saddles and complexes (by up to 26 kJ/mol, or 39%, in a few tests in MP2).", "thermal_terms": "Ideal gases at 1 bar, of rigid rotors with unscaled harmonic vibrations, each in one conformer. The entropy of modes under about 100 cm⁻¹ is damped by Grimme's formula. All the methods share these terms.", "rates": "Transition-state theory from the free reactants over each saddle, with Eckart's tunnelling. That is in series with their meeting, as hard spheres 5 Å across, and with the products' parting, by detailed balance with such a meeting (or for a single product, with its falling apart at kT/h). They're forward rates, in the limit of high pressure, with any complex in a steady state. An error of 10 kJ/mol changes one eightfold at 300 °C. The shared entropies' error can be tenfold too, and isn't in the spread."}, "known_errors": ["Against measurements on small molecules, ωB97M-V missed three of our five marks. Its reaction enthalpies are off by 7 kJ/mol on average (8%) in 27 cases with no transition metal, which passed, and by 20 (24%) in 14 with one, which missed. Its 16 rates of abstraction are off threefold on average, which passed. Its 12 other rates are off twentyfold, and their changes between like cases by 106%, which missed. The worst are its only two of transition metals: Ti(NMe2)4 with NH3 is ten million times too slow, for no known reason, and Fe(CO)4 with H2, which changes spin, 20,000 times too fast. Its 20 activation energies are off by 7 kJ/mol (42%), which missed. In that order CCSD(T), which lacks that Ti case, is off by 6%, 16%, elevenfold, eightfold and 21%. Four more cases have no calculated rate. Nearly all the rates are of silanes and germanes, and none is of Mo, W, Ru, Rh or Ir, nor of an exchange between centres, a silylation, an addition to an oxo or a transfer of O.", "In 47 random cases with a rate, most of them small, a separate search from other random starts gave one over ten times higher in 1 (2%), by 300,000 times, and over ten times lower in 2.", "DFT refines only the potential's lowest saddle for a stage, unless that fails. "], "molecules": {"SiH2Br2": {"spin": "singlet", "reacting_bonds": ["Si–Br 2.20 Å, order 1.18"], "charges_e": ["Si +0.30"], "dipole_D": 1.16, "symmetry_number": 2}, "AlH3": {"spin": "singlet", "reacting_bonds": ["Al–H 1.59 Å, order 0.95"], "charges_e": ["Al +0.49"], "dipole_D": 0.0, "symmetry_number": 6}, "SiH3Br": {"spin": "singlet", "reacting_bonds": ["Si–H 1.48 Å, order 0.95"], "charges_e": ["Si +0.31"], "dipole_D": 1.37, "symmetry_number": 3}, "AlH2Br": {"spin": "singlet", "reacting_bonds": ["Al–Br 2.25 Å, order 1.18"], "charges_e": ["Al +0.49"], "dipole_D": 1.27, "symmetry_number": 2}}, "reaction_enthalpy_at_298_K_kJ_mol": {"ωB97M-V": -74.2, "PW6B95-D3(BJ)": -74.7, "PBE0-D3(BJ)": -73.8, "r²SCAN-D4": -76.7, "CCSD(T)": -76.7, "range": "2.9 kJ/mol, 4% of their mean size", "signs": "agree"}, "of_which_zero_point_kJ_mol": 5.1, "reaction_entropy_at_298_K_J_mol_K": 10.1, "ωB97M-V_reaction_free_energy_at_1_bar_kJ_mol": {"100 °C": -78.0, "200 °C": -79.1, "300 °C": -80.2, "400 °C": -81.2}, "paths": [{"whole_spin": "singlet", "tries": 192, "path": "The lowest found. A lower one may exist.", "stages": [{"saddle_between": "the reactants' complex and the products' complex, by descents in DFT", "imaginary_mode_cm-1": "247i", "enthalpy_over_the_free_reactants_at_298_K_kJ_mol": {"ωB97M-V": 0.5, "PW6B95-D3(BJ)": -12.2, "PBE0-D3(BJ)": -14.8, "r²SCAN-D4": -14.8, "CCSD(T)": 2.2, "range": "17.0 kJ/mol, 191% of their mean size", "signs": "differ"}, "of_which_zero_point_kJ_mol": 11.1, "entropy_at_298_K_J_mol_K": -145.5, "parting": ["Si–Br 2.55 Å, order 0.59", "Al–H 1.70 Å, order 0.40"], "forming": ["Si–H 1.64 Å, order 0.52", "Al–Br 2.38 Å, order 0.71"], "other_bonds_between_the_two": ["Si–Al 2.92 Å, order 0.20"], "charge_on_the_first_reactants_atoms_e": 0.02, "structure_Å": "Br 0.00 0.00 0.00; Si -1.18 2.24 -0.30; H -1.89 3.30 0.44; H -1.53 2.11 -1.73; Br 0.85 3.20 -0.20; Al -2.34 -0.39 0.22; H -2.72 -0.85 1.68; H -2.98 -0.86 -1.14; H -2.42 1.31 0.25"}], "lowest_complexes_found": [{"what": "the products' complex", "enthalpy_over_the_free_reactants_at_298_K_kJ_mol": {"ωB97M-V": -111.6, "PW6B95-D3(BJ)": -115.3, "PBE0-D3(BJ)": -114.5, "r²SCAN-D4": -113.2, "range": "3.7 kJ/mol, 3% of their mean size", "signs": "agree"}, "entropy_at_298_K_J_mol_K": -128.1, "parting": ["Si–Br 3.55 Å, order 0.05", "Al–H 3.31 Å, order 0.00"], "forming": ["Si–H 1.47 Å, order 0.95", "Al–Br 2.29 Å, order 1.02"], "other_bonds_between_the_two": ["Br–Al 2.62 Å, order 0.39"], "charge_on_the_first_reactants_atoms_e": 0.06}, {"what": "the reactants' complex", "enthalpy_over_the_free_reactants_at_298_K_kJ_mol": {"ωB97M-V": -33.4, "PW6B95-D3(BJ)": -38.1, "PBE0-D3(BJ)": -39.8, "r²SCAN-D4": -36.6, "range": "6.4 kJ/mol, 17% of their mean size", "signs": "agree"}, "entropy_at_298_K_J_mol_K": -131.5, "parting": ["Si–Br 2.25 Å, order 0.99", "Al–H 1.60 Å, order 0.84"], "forming": ["Si–H 2.55 Å, order 0.10", "Al–Br 2.63 Å, order 0.36"], "charge_on_the_first_reactants_atoms_e": 0.19}]}], "rates": {"°C": [100, 200, 300, 400], "log10_rate_constant_cm3_per_molecule_and_s": {"ωB97M-V": [-14.1, -13.9, -13.8, -13.7], "PW6B95-D3(BJ)": [-12.3, -12.5, -12.6, -12.7], "PBE0-D3(BJ)": [-12.0, -12.2, -12.4, -12.5], "r²SCAN-D4": [-12.0, -12.2, -12.4, -12.5], "CCSD(T)": [-14.3, -14.1, -13.9, -13.8], "range": [2.3, 1.9, 1.5, 1.3]}, "ωB97M-V_log10_chance_per_collision": [-4.7, -4.6, -4.5, -4.4], "ωB97M-V_limited_at_300_°C_by": "a saddle", "ωB97M-V_tunnelling_factor_at_the_highest_saddle": [1.0, 1.0, 1.0, 1.0]}, "doubts": ["Some of these results are doubtful; see the notes after them."], "notes_on_the_results": {"doubts": ["Its highest saddle lies below the free reactants in electronic energy, where transition-state theory overstates the rate. No barrier was sought on the way into the complex before it."]}, "run_times": ["search over shapes, conformers and spins, with the learned potential OrbMol-v2, 4 runs (4 to 5 atoms): 11 to 17 s each on 4 vCPUs (AMD EPYC, Intel Xeon).", "ωB97X-D3(BJ) relaxations and vibrations, and single points in four functionals, in PySCF, 4 runs (4 to 5 atoms): 15 to 232 s each on 4 vCPUs (AMD EPYC, Intel Xeon).", "search for a reaction's path, with the learned potential OrbMol-v2, 2 runs (9 atoms): 142 to 248 s each on 16 vCPUs (AMD EPYC).", "ωB97X-D3(BJ) saddle search and vibrations, and single points in four functionals, in PySCF (9 atoms): 1,079 s on 8 vCPUs (AMD EPYC).", "ωB97X-D3(BJ) relaxation of a complex, its vibrations, and single points in four functionals, in PySCF, 2 runs (9 atoms): 282 to 337 s each on 8 vCPUs (AMD EPYC).", "CCSD(T) in a triple-zeta basis, and MP2 in that and a quadruple-zeta one, in PySCF (9 atoms): 494 s on 16 vCPUs (AMD EPYC).", "CCSD(T) in a triple-zeta basis, and MP2 in that and a quadruple-zeta one, in PySCF (5 atoms): 115 s on 8 vCPUs (AMD EPYC).", "CCSD(T) in a triple-zeta basis, and MP2 in that and a quadruple-zeta one, in PySCF, 3 runs (4 to 5 atoms): 7 to 31 s each on 4 vCPUs (AMD EPYC)."]}